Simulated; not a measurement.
{"series": "On bare amorphous Al₂O₃, a reagent hands one Cl to one Al atom, while the rest of it bonds to an O atom", "what_changes": "the reagent", "about": "These values are gathered from the members' own records, and the series may have further members that aren't given here. A pair of members is compared in the methods that have both. The methods disagree on it if two put it in opposite orders, each by more than any stated margin, and it's otherwise too close to tell if one is within that margin. Signs are counted likewise. A percentage is null where the mean size is within the margin. Agreement between methods doesn't show that they're right.", "quantities": [{"quantity": "the barrier from the lowest earlier minimum on the surface to the saddle, in eV", "methods_and_checks": ["A model of a step in thermal atomic layer etching. Materials and reagents are varied systematically, so this pair needn't be a known or workable etch. A star marks what is bound to the surface. Each gas is the one written molecule, though some would condense or form dimers, as those of Al and Ga do strongly. Plane-wave PAW DFT on slabs in the DFT code, with no zero-point terms. A learned potential proposed the structures, r²SCAN+rVV10 converged them, and any other method is a single point on those. This sort of step hasn't been checked against measurements on surfaces. RPBE has no dispersion term, so can put a state that dispersion binds, as it does a large adsorbed molecule, far too high. The methods' agreement is therefore also counted without it. A search with twice the effort and another seed led DFT to a highest saddle or a product over 0.1 eV lower in 8 of 28 repeated cases (by up to 1.19 eV), and to another sort of outcome in 3. On bare oxides alone, it found a lower one in 4 of 7. Products in which the halogen has also taken the site of one of the surface's O weren't sought, so the series leave out the few that turned up. "], "members": [{"member": "CCl₄", "note": "O* + CCl₄ → O–CCl₃* + Cl*. C goes to a bridging O of the same Al atom. On its way CCl₃ is held as a cation, with a Bader charge of +0.7. Its own record lists a doubt. ", "r²SCAN+rVV10": 0.5, "HSE06-D3(BJ)": 0.74, "rev-vdW-DF2": 0.46, "RPBE": 0.31}, {"member": "COCl₂", "note": "No reliable value was found."}, {"member": "NbCl₅", "note": "O* + NbCl₅ → O–NbCl₄* + Cl*. Nb goes to a bridging O that isn't bonded to that Al atom. No path was converged up to one of its minima, so a higher saddle may lie there. Its own record lists a doubt.", "r²SCAN+rVV10": 0.81, "HSE06-D3(BJ)": 0.81, "rev-vdW-DF2": 0.77, "RPBE": 0.98, "ωB97M-V": 0.79}, {"member": "PCl₃", "note": "O* + PCl₃ → O–PCl₂* + Cl*. P goes to a bridging O of the same Al atom. A path with no barrier was found."}, {"member": "SO₂Cl₂", "note": "O* + SO₂Cl₂ → O–SO₂Cl* + Cl*. S goes to a bridging O of the same Al atom. Its own record lists a doubt. In the adsorbed complex, from which the barrier counts, the S is already bonded to O71. This path only forms that bond at saddle 1, so the complex first has to undo it. ", "r²SCAN+rVV10": 0.45, "HSE06-D3(BJ)": 0.54, "rev-vdW-DF2": 0.36, "RPBE": 0.22, "ωB97M-V": 0.54}], "agreement": {"margin": 0.03, "all methods but RPBE": {"on_each_member's_sign": {"agree": 3, "disagree": 0}, "on_each_pair's_order": {"agree": 3, "disagree": 0}}, "all methods": {"on_each_member's_sign": {"agree": 3, "disagree": 0}, "on_each_pair's_order": {"agree": 3, "disagree": 0}}, "HSE06-D3(BJ) against r²SCAN+rVV10": {"on_each_member's_sign": {"agree": 3, "disagree": 0}, "on_each_pair's_order": {"agree": 3, "disagree": 0}, "mean_difference": 0.11, "mean_absolute_difference_as_percent_of_the_mean_size": 18.8, "mean_absolute_difference_in_changes_between_members_as_percent_of_their_mean_size": 66.7}, "rev-vdW-DF2 against r²SCAN+rVV10": {"on_each_member's_sign": {"agree": 3, "disagree": 0}, "on_each_pair's_order": {"agree": 3, "disagree": 0}, "mean_difference": -0.0567, "mean_absolute_difference_as_percent_of_the_mean_size": 9.7, "mean_absolute_difference_in_changes_between_members_as_percent_of_their_mean_size": 13.9}, "ωB97M-V against r²SCAN+rVV10": {"on_each_member's_sign": {"agree": 2, "disagree": 0}, "on_each_pair's_order": {"agree": 1, "disagree": 0}, "mean_difference": 0.035, "mean_absolute_difference_as_percent_of_the_mean_size": 8.7, "mean_absolute_difference_in_changes_between_members_as_percent_of_their_mean_size": 30.6}, "RPBE against r²SCAN+rVV10": {"on_each_member's_sign": {"agree": 3, "disagree": 0}, "on_each_pair's_order": {"agree": 3, "disagree": 0}, "mean_difference": -0.0833, "mean_absolute_difference_as_percent_of_the_mean_size": 33.5, "mean_absolute_difference_in_changes_between_members_as_percent_of_their_mean_size": 111.1}}}, {"quantity": "the largest rise on the whole way from the reactants to the products, any desorption included, in eV", "methods_and_checks": ["A model of a step in thermal atomic layer etching. Materials and reagents are varied systematically, so this pair needn't be a known or workable etch. A star marks what is bound to the surface. Each gas is the one written molecule, though some would condense or form dimers, as those of Al and Ga do strongly. Plane-wave PAW DFT on slabs in the DFT code, with no zero-point terms. A learned potential proposed the structures, r²SCAN+rVV10 converged them, and any other method is a single point on those. This sort of step hasn't been checked against measurements on surfaces. RPBE has no dispersion term, so can put a state that dispersion binds, as it does a large adsorbed molecule, far too high. The methods' agreement is therefore also counted without it. A search with twice the effort and another seed led DFT to a highest saddle or a product over 0.1 eV lower in 8 of 28 repeated cases (by up to 1.19 eV), and to another sort of outcome in 3. On bare oxides alone, it found a lower one in 4 of 7. Products in which the halogen has also taken the site of one of the surface's O weren't sought, so the series leave out the few that turned up. "], "members": [{"member": "CCl₄", "note": "O* + CCl₄ → O–CCl₃* + Cl*. C goes to a bridging O of the same Al atom. On its way CCl₃ is held as a cation, with a Bader charge of +0.7. Its own record lists a doubt. ", "r²SCAN+rVV10": 0.5, "HSE06-D3(BJ)": 0.74, "rev-vdW-DF2": 0.46, "RPBE": 0.63}, {"member": "COCl₂", "note": "No reliable value was found."}, {"member": "NbCl₅", "note": "O* + NbCl₅ → O–NbCl₄* + Cl*. Nb goes to a bridging O that isn't bonded to that Al atom. No path was converged up to one of its minima, so a higher saddle may lie there. Its own record lists a doubt.", "r²SCAN+rVV10": 0.81, "HSE06-D3(BJ)": 0.81, "rev-vdW-DF2": 0.77, "RPBE": 0.98, "ωB97M-V": 0.79}, {"member": "PCl₃", "note": "O* + PCl₃ → O–PCl₂* + Cl*. P goes to a bridging O of the same Al atom. A path with no barrier was found. The rise from the adsorbed complex is unknown."}, {"member": "SO₂Cl₂", "note": "O* + SO₂Cl₂ → O–SO₂Cl* + Cl*. S goes to a bridging O of the same Al atom. Its own record lists a doubt. In the adsorbed complex, from which the barrier counts, the S is already bonded to O71. This path only forms that bond at saddle 1, so the complex first has to undo it. ", "r²SCAN+rVV10": 0.45, "HSE06-D3(BJ)": 0.54, "rev-vdW-DF2": 0.36, "RPBE": 0.4, "ωB97M-V": 0.54}], "agreement": {"margin": 0.03, "all methods but RPBE": {"on_each_member's_sign": {"agree": 3, "disagree": 0}, "on_each_pair's_order": {"agree": 3, "disagree": 0}}, "all methods": {"on_each_member's_sign": {"agree": 3, "disagree": 0}, "on_each_pair's_order": {"agree": 3, "disagree": 0}}, "HSE06-D3(BJ) against r²SCAN+rVV10": {"on_each_member's_sign": {"agree": 3, "disagree": 0}, "on_each_pair's_order": {"agree": 3, "disagree": 0}, "mean_difference": 0.11, "mean_absolute_difference_as_percent_of_the_mean_size": 18.8, "mean_absolute_difference_in_changes_between_members_as_percent_of_their_mean_size": 66.7}, "rev-vdW-DF2 against r²SCAN+rVV10": {"on_each_member's_sign": {"agree": 3, "disagree": 0}, "on_each_pair's_order": {"agree": 3, "disagree": 0}, "mean_difference": -0.0567, "mean_absolute_difference_as_percent_of_the_mean_size": 9.7, "mean_absolute_difference_in_changes_between_members_as_percent_of_their_mean_size": 13.9}, "ωB97M-V against r²SCAN+rVV10": {"on_each_member's_sign": {"agree": 2, "disagree": 0}, "on_each_pair's_order": {"agree": 1, "disagree": 0}, "mean_difference": 0.035, "mean_absolute_difference_as_percent_of_the_mean_size": 8.7, "mean_absolute_difference_in_changes_between_members_as_percent_of_their_mean_size": 30.6}, "RPBE against r²SCAN+rVV10": {"on_each_member's_sign": {"agree": 3, "disagree": 0}, "on_each_pair's_order": {"agree": 3, "disagree": 0}, "mean_difference": 0.0833, "mean_absolute_difference_as_percent_of_the_mean_size": 19.9, "mean_absolute_difference_in_changes_between_members_as_percent_of_their_mean_size": 61.1}}}, {"quantity": "the saddle's energy from the gas, in eV", "methods_and_checks": ["A model of a step in thermal atomic layer etching. Materials and reagents are varied systematically, so this pair needn't be a known or workable etch. A star marks what is bound to the surface. Each gas is the one written molecule, though some would condense or form dimers, as those of Al and Ga do strongly. Plane-wave PAW DFT on slabs in the DFT code, with no zero-point terms. A learned potential proposed the structures, r²SCAN+rVV10 converged them, and any other method is a single point on those. This sort of step hasn't been checked against measurements on surfaces. RPBE has no dispersion term, so can put a state that dispersion binds, as it does a large adsorbed molecule, far too high. The methods' agreement is therefore also counted without it. A search with twice the effort and another seed led DFT to a highest saddle or a product over 0.1 eV lower in 8 of 28 repeated cases (by up to 1.19 eV), and to another sort of outcome in 3. On bare oxides alone, it found a lower one in 4 of 7. Products in which the halogen has also taken the site of one of the surface's O weren't sought, so the series leave out the few that turned up. "], "members": [{"member": "CCl₄", "note": "O* + CCl₄ → O–CCl₃* + Cl*. C goes to a bridging O of the same Al atom. On its way CCl₃ is held as a cation, with a Bader charge of +0.7. Its own record lists a doubt. ", "r²SCAN+rVV10": -0.17, "HSE06-D3(BJ)": 0.01, "rev-vdW-DF2": -0.12, "RPBE": 0.63}, {"member": "COCl₂", "note": "No reliable value was found."}, {"member": "NbCl₅", "note": "O* + NbCl₅ → O–NbCl₄* + Cl*. Nb goes to a bridging O that isn't bonded to that Al atom. No path was converged up to one of its minima, so a higher saddle may lie there. Its own record lists a doubt.", "r²SCAN+rVV10": -1.97, "HSE06-D3(BJ)": -2.19, "rev-vdW-DF2": -1.69, "RPBE": -0.31, "ωB97M-V": -2.08}, {"member": "PCl₃", "note": "O* + PCl₃ → O–PCl₂* + Cl*. P goes to a bridging O of the same Al atom. A path with no barrier was found."}, {"member": "SO₂Cl₂", "note": "O* + SO₂Cl₂ → O–SO₂Cl* + Cl*. S goes to a bridging O of the same Al atom. Its own record lists a doubt.", "r²SCAN+rVV10": -0.51, "HSE06-D3(BJ)": -0.51, "rev-vdW-DF2": -0.39, "RPBE": 0.4, "ωB97M-V": -0.42}], "agreement": {"margin": 0.03, "all methods but RPBE": {"on_each_member's_sign": {"agree": 2, "disagree": 0, "too_close_to_tell": 1}, "on_each_pair's_order": {"agree": 3, "disagree": 0}}, "all methods": {"on_each_member's_sign": {"agree": 1, "disagree": 2}, "on_each_pair's_order": {"agree": 3, "disagree": 0}}, "HSE06-D3(BJ) against r²SCAN+rVV10": {"on_each_member's_sign": {"agree": 2, "disagree": 0, "too_close_to_tell": 1}, "on_each_pair's_order": {"agree": 3, "disagree": 0}, "mean_difference": -0.0133, "mean_absolute_difference_as_percent_of_the_mean_size": 15.1, "mean_absolute_difference_in_changes_between_members_as_percent_of_their_mean_size": 22.2}, "rev-vdW-DF2 against r²SCAN+rVV10": {"on_each_member's_sign": {"agree": 3, "disagree": 0}, "on_each_pair's_order": {"agree": 3, "disagree": 0}, "mean_difference": 0.15, "mean_absolute_difference_as_percent_of_the_mean_size": 17.0, "mean_absolute_difference_in_changes_between_members_as_percent_of_their_mean_size": 12.8}, "ωB97M-V against r²SCAN+rVV10": {"on_each_member's_sign": {"agree": 2, "disagree": 0}, "on_each_pair's_order": {"agree": 1, "disagree": 0}, "mean_difference": -0.01, "mean_absolute_difference_as_percent_of_the_mean_size": 8.1, "mean_absolute_difference_in_changes_between_members_as_percent_of_their_mean_size": 13.7}, "RPBE against r²SCAN+rVV10": {"on_each_member's_sign": {"agree": 1, "disagree": 2}, "on_each_pair's_order": {"agree": 3, "disagree": 0}, "mean_difference": 1.12, "mean_absolute_difference_as_percent_of_the_mean_size": 127.2, "mean_absolute_difference_in_changes_between_members_as_percent_of_their_mean_size": 47.8}}}, {"quantity": "the adsorption energy, in eV", "methods_and_checks": ["A model of a step in thermal atomic layer etching. Materials and reagents are varied systematically, so this pair needn't be a known or workable etch. A star marks what is bound to the surface. Each gas is the one written molecule, though some would condense or form dimers, as those of Al and Ga do strongly. Plane-wave PAW DFT on slabs in the DFT code, with no zero-point terms. A learned potential proposed the structures, r²SCAN+rVV10 converged them, and any other method is a single point on those. This sort of step hasn't been checked against measurements on surfaces. RPBE has no dispersion term, so can put a state that dispersion binds, as it does a large adsorbed molecule, far too high. The methods' agreement is therefore also counted without it. A search with twice the effort and another seed led DFT to a highest saddle or a product over 0.1 eV lower in 8 of 28 repeated cases (by up to 1.19 eV), and to another sort of outcome in 3. On bare oxides alone, it found a lower one in 4 of 7. Products in which the halogen has also taken the site of one of the surface's O weren't sought, so the series leave out the few that turned up. "], "members": [{"member": "CCl₄", "note": "O* + CCl₄ → O–CCl₃* + Cl*. Its own record lists a doubt.", "r²SCAN+rVV10": -0.67, "HSE06-D3(BJ)": -0.72, "rev-vdW-DF2": -0.57, "RPBE": 0.32}, {"member": "COCl₂", "note": "O* + COCl₂ → O–COCl* + Cl*. The gas is bound as an adduct, by its C to the surface's O. Its own record lists a doubt.", "r²SCAN+rVV10": -1.56, "HSE06-D3(BJ)": -1.65, "rev-vdW-DF2": -1.3, "RPBE": -0.49, "ωB97M-V": -1.55}, {"member": "NbCl₅", "note": "O* + NbCl₅ → O–NbCl₄* + Cl*. The gas is bound as an adduct, by its Nb to the surface's O. A ligand has all but passed to the surface. Its own record lists a doubt.", "r²SCAN+rVV10": -2.79, "HSE06-D3(BJ)": -3.01, "rev-vdW-DF2": -2.46, "RPBE": -1.28, "ωB97M-V": -2.88}, {"member": "PCl₃", "note": "O* + PCl₃ → O–PCl₂* + Cl*. Its own record lists a doubt.", "r²SCAN+rVV10": -0.8, "HSE06-D3(BJ)": -0.86, "rev-vdW-DF2": -0.74, "RPBE": -0.18, "ωB97M-V": -0.72}, {"member": "SO₂Cl₂", "note": "O* + SO₂Cl₂ → O–SO₂Cl* + Cl*. The gas is bound as an adduct, by its S to the surface's O. Its own record lists a doubt.", "r²SCAN+rVV10": -0.96, "HSE06-D3(BJ)": -1.05, "rev-vdW-DF2": -0.75, "RPBE": 0.19, "ωB97M-V": -0.96}], "agreement": {"margin": 0.03, "all methods but RPBE": {"on_each_member's_sign": {"agree": 5, "disagree": 0}, "on_each_pair's_order": {"agree": 9, "disagree": 0, "too_close_to_tell": 1}}, "all methods": {"on_each_member's_sign": {"agree": 3, "disagree": 2}, "on_each_pair's_order": {"agree": 9, "disagree": 1}}, "HSE06-D3(BJ) against r²SCAN+rVV10": {"on_each_member's_sign": {"agree": 5, "disagree": 0}, "on_each_pair's_order": {"agree": 10, "disagree": 0}, "mean_difference": -0.102, "mean_absolute_difference_as_percent_of_the_mean_size": 7.5, "mean_absolute_difference_in_changes_between_members_as_percent_of_their_mean_size": 7.4}, "rev-vdW-DF2 against r²SCAN+rVV10": {"on_each_member's_sign": {"agree": 5, "disagree": 0}, "on_each_pair's_order": {"agree": 9, "disagree": 0, "too_close_to_tell": 1}, "mean_difference": 0.192, "mean_absolute_difference_as_percent_of_the_mean_size": 14.2, "mean_absolute_difference_in_changes_between_members_as_percent_of_their_mean_size": 14.0}, "ωB97M-V against r²SCAN+rVV10": {"on_each_member's_sign": {"agree": 4, "disagree": 0}, "on_each_pair's_order": {"agree": 6, "disagree": 0}, "mean_difference": 0.0, "mean_absolute_difference_as_percent_of_the_mean_size": 2.9, "mean_absolute_difference_in_changes_between_members_as_percent_of_their_mean_size": 7.9}, "RPBE against r²SCAN+rVV10": {"on_each_member's_sign": {"agree": 3, "disagree": 2}, "on_each_pair's_order": {"agree": 9, "disagree": 1}, "mean_difference": 1.07, "mean_absolute_difference_as_percent_of_the_mean_size": 78.8, "mean_absolute_difference_in_changes_between_members_as_percent_of_their_mean_size": 38.8}}}, {"quantity": "the reaction energy, in eV", "methods_and_checks": ["A model of a step in thermal atomic layer etching. Materials and reagents are varied systematically, so this pair needn't be a known or workable etch. A star marks what is bound to the surface. Each gas is the one written molecule, though some would condense or form dimers, as those of Al and Ga do strongly. Plane-wave PAW DFT on slabs in the DFT code, with no zero-point terms. A learned potential proposed the structures, r²SCAN+rVV10 converged them, and any other method is a single point on those. This sort of step hasn't been checked against measurements on surfaces. RPBE has no dispersion term, so can put a state that dispersion binds, as it does a large adsorbed molecule, far too high. The methods' agreement is therefore also counted without it. A search with twice the effort and another seed led DFT to a highest saddle or a product over 0.1 eV lower in 8 of 28 repeated cases (by up to 1.19 eV), and to another sort of outcome in 3. On bare oxides alone, it found a lower one in 4 of 7. Products in which the halogen has also taken the site of one of the surface's O weren't sought, so the series leave out the few that turned up. "], "members": [{"member": "CCl₄", "note": "O* + CCl₄ → O–CCl₃* + Cl*. It's to the lowest product that was found, and not the path's own. In that product the ligand is mainly on another metal atom than the reacting one. Its own record lists a doubt.", "r²SCAN+rVV10": -3.22, "HSE06-D3(BJ)": -3.27, "rev-vdW-DF2": -2.96, "RPBE": -2.02}, {"member": "COCl₂", "note": "O* + COCl₂ → O–COCl* + Cl*. It's to the lowest product that was found, and not the path's own. In that product the ligand is mainly on another metal atom than the reacting one. Its own record lists a doubt.", "r²SCAN+rVV10": -3.17, "HSE06-D3(BJ)": -3.2, "rev-vdW-DF2": -2.88, "RPBE": -2.21, "ωB97M-V": -3.27}, {"member": "NbCl₅", "note": "O* + NbCl₅ → O–NbCl₄* + Cl*. In its lowest product the halogen has also taken the site of an O, so its value isn't this step's alone."}, {"member": "PCl₃", "note": "O* + PCl₃ → O–PCl₂* + Cl*. It's to the lowest product that was found, and not the path's own. In that product the ligand is mainly on another metal atom than the reacting one. Its own record lists a doubt.", "r²SCAN+rVV10": -3.05, "HSE06-D3(BJ)": -3.15, "rev-vdW-DF2": -2.81, "RPBE": -1.88, "ωB97M-V": -3.19}, {"member": "SO₂Cl₂", "note": "O* + SO₂Cl₂ → O–SO₂Cl* + Cl*. It's to the lowest product that was found, and not the path's own. In that product the ligand is mainly on another metal atom than the reacting one. Its own record lists a doubt.", "r²SCAN+rVV10": -3.14, "HSE06-D3(BJ)": -3.3, "rev-vdW-DF2": -2.79, "RPBE": -1.95, "ωB97M-V": -3.36}], "agreement": {"margin": 0.03, "all methods but RPBE": {"on_each_member's_sign": {"agree": 4, "disagree": 0}, "on_each_pair's_order": {"agree": 3, "disagree": 1, "too_close_to_tell": 2}}, "all methods": {"on_each_member's_sign": {"agree": 4, "disagree": 0}, "on_each_pair's_order": {"agree": 2, "disagree": 2, "too_close_to_tell": 2}}, "HSE06-D3(BJ) against r²SCAN+rVV10": {"on_each_member's_sign": {"agree": 4, "disagree": 0}, "on_each_pair's_order": {"agree": 4, "disagree": 0, "too_close_to_tell": 2}, "mean_difference": -0.085, "mean_absolute_difference_as_percent_of_the_mean_size": 2.7, "mean_absolute_difference_in_changes_between_members_as_percent_of_their_mean_size": 81.5}, "rev-vdW-DF2 against r²SCAN+rVV10": {"on_each_member's_sign": {"agree": 4, "disagree": 0}, "on_each_pair's_order": {"agree": 4, "disagree": 0, "too_close_to_tell": 2}, "mean_difference": 0.285, "mean_absolute_difference_as_percent_of_the_mean_size": 9.1, "mean_absolute_difference_in_changes_between_members_as_percent_of_their_mean_size": 66.7}, "ωB97M-V against r²SCAN+rVV10": {"on_each_member's_sign": {"agree": 3, "disagree": 0}, "on_each_pair's_order": {"agree": 2, "disagree": 0, "too_close_to_tell": 1}, "mean_difference": -0.153, "mean_absolute_difference_as_percent_of_the_mean_size": 4.9, "mean_absolute_difference_in_changes_between_members_as_percent_of_their_mean_size": 100.0}, "RPBE against r²SCAN+rVV10": {"on_each_member's_sign": {"agree": 4, "disagree": 0}, "on_each_pair's_order": {"agree": 4, "disagree": 1, "too_close_to_tell": 1}, "mean_difference": 1.13, "mean_absolute_difference_as_percent_of_the_mean_size": 35.9, "mean_absolute_difference_in_changes_between_members_as_percent_of_their_mean_size": 137.0}}}]}